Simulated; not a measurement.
{"film": "amorphous InGaZnO₄", "defect": "an added O₂ molecule", "series": "O₂ molecules in amorphous InGaZnO₄, from site to site", "method": "Plane-wave PAW DFT in our DFT code, at the one k-point (¼, ¼, ¼) and at the film's own fixed lattice. r²SCAN found the structures, with the middle of a smooth cutoff at 330 eV in the searches and then at 540 eV. HSE06, DD-PBE0 and HISS are single points at those structures, at 510 eV. DD-PBE0 has 1/ε∞ = 0.276 of exact exchange, by the film's calculated ε∞, and HISS is a double range-separated hybrid. An even number of electrons was relaxed without spin, and then tested for a lower magnetic state in r²SCAN, but not in the hybrids. \"HSE06, relaxed\" is no single point, but has each structure converged again in HSE06. At each charge DFT relaxed starting structures about the site. Where a first round of those gave a form of the wanted sort, with an even number of electrons, a learned potential proposed more. The lowest form of that sort was taken, which needn't be the lowest in the cell. Where hops were searched, it then settled, step by step, into any lower minimum that it reaches with its charge kept, either over less than 0.2 eV or, if that minimum is no hop away, by a way no higher than its lowest hop. The film wasn't annealed about it. The two added O stay bonded: as a molecule at 0, a superoxide at −1 and a peroxide at −2. Unlike other even forms, the molecule was relaxed with spin, as a triplet, and has to keep at least 1.4 of its spin of 2 on its own atoms. Two separate added O may lie lower, and so may the charge −4, as two oxide ions. The first starts lay within about 3.5 Å of the chosen O, and were followed wherever they relaxed to. No dispersion correction was added, which would lower a molecule's energy in the film. Its turning and rattling are treated as harmonic vibrations, which is crude in a wide void. A hop moves the defect by over 1.5 Å, or changes which anions are bonded to each other. It keeps its charge all the way, and in r²SCAN has a barrier back of at least 0.15 eV. Ways on which the charge leaves for a band weren't aimed at, and don't count. A hop may only cross the void that it's in, and leaving that can take several times as much, so the lowest doesn't show how mobile it is. It starts beside its cell's widest void, so the barriers to leaving that are probably higher than those between narrower places. Only the triplet's moves to other voids were aimed at, and at most sites only to those in which the molecule has at least 1.6 of its spin. That shuts out narrow voids, and any where it shares its spin with the film's O. A way counts if it keeps 1.4 at every minimum, though it may have less at a saddle. Splitting, or bonding to the film's O as a singlet, may be easier. A hop's barrier is r²SCAN's highest saddle over the start, with no zero-point energy or correction for images. Where it has several, those within 0.1 eV of that one were tested too, and some lower ones, as where its prefactor is large. Its rate adds the waiting time over any of them that lengthens the wait by a quarter or more in some method. An untested one may still be the slowest. A rate is along that one way, and counts no time in any minimum but the start. A hop's end may fall further. A single hop may be undone, so these aren't the activation energies of diffusion. Climbing-image nudged elastic bands (NEBs) ran towards the likeliest neighbouring minima. A saddle was sought at each hump, and any that converged was relaxed down both sides, until saddles, or NEBs with no hump, joined the two ends, or a few rounds had run. The lowest hops found are given, with each sort of end in turn. Rates are from harmonic transition-state theory with quantum modes and no thermal expansion, times Skodje and Truhlar's tunnelling factor for a parabolic barrier. A prefactor is one saddle's rate divided by exp(−barrier/kT), so it includes the zero-point energy, which the barrier leaves out. Every method's rate has r²SCAN's prefactor, in which any other mode within 15 cm⁻¹ of zero counts as 15. The modes are the whole cell's, at the lower cutoff. Structures and charges are r²SCAN's. A way that was still unjoined after a few rounds of NEBs was dropped, unless those put it under every joined hop, in which case more were run. In, Ga and Zn count as bonded to O, F or N within 2.65, 2.35 and 2.5 Å, and to Cl within 0.35 more. Two anions are bonded within 2.1 Å, or 2.3 with Cl. A metal's count of O leaves out an added O₂. Its bond to O is broken or made if it passes that length by 0.15 Å on both sides.", "film's_making": "The film is modelled by 8 cubic, periodic and stoichiometric cells of 168 atoms, with no surface and no hydrogen of their own. A learned potential cooled each from a melt, at 10 K/ps from 1,900 to 700 K, at no pressure. r²SCAN relaxed the cells to zero pressure, though a cube keeps a shear stress of about 1 GPa, and aged them: it put a vacancy (neutral, and +2) or a proton at each O, or a hydride beside each metal atom, relaxed, undid that and relaxed again, and kept any form that was over 0.04 eV lower with no O–O or metal–metal bond. A wider search can still find lower ones. A sputtered or ALD film isn't made so, and its structure may differ.", "known_errors": "At 14 sites of seven such defects in two compositions, r²SCAN's search was repeated with about twice the starts and paths. Two, of F and Cl in an O's place, found lower starts and hadn't ended. Of the others' 14 lowest barriers, eight stayed within 0.05 eV, and six fell, by 3 to 23%, so a lower hop is often missed. Converged again in cells four times as large, in r²SCAN at the lower cutoff, 13 barriers moved by 0.06 eV (root mean square; 4% of their mean), and one of them by about 20%. Another, which moves 26 atoms, didn't converge there. At the same structures, 94 r²SCAN barriers, none of them O₂'s, differed in VASP by 0.05 eV (root mean square; 4% of their mean), and the oxide ion's by 9%. Against the RPA at the same structures, 131 barriers of F, Cl, N₂ and the oxide ion differed by 8% in r²SCAN, 4% in HSE06, 5% in DD-PBE0 and 14% in HISS (root mean squares, over their mean of 1.3 eV). These defects' prefactors weren't tested, and nor was the harmonic approximation.", "lab_check": "We know of no measured barrier or rate that is surely this defect's, so these values are unchecked.", "cell": {"atoms": "In24 Ga24 Zn24 O96", "side_Å": 12.93, "film's_density_g/cm³": 5.84}, "site": "cell 2, site 86, an O that was chosen beside its cell's widest void", "charges": [{"charge": "0", "start": {"it_is": "a triplet O₂ molecule", "bonds": ["O–O at 1.206 Å"], "its_anions": [{"atom": "O", "its_metals_(and_how_many_O_each_has)": "none", "Bader_charge_e": -0.1, "spin": 0.86}, {"atom": "O", "its_metals_(and_how_many_O_each_has)": "none", "Bader_charge_e": -0.02, "spin": 0.94}]}, "other_charges'_lowest_forms,_with_electrons_at_the_conduction_edge": {"−1": {"away_Å": 6.5, "over_this_start,_with_that_move_but_no_barrier_eV": {"r²SCAN": -0.8, "HSE06": -1.06, "DD-PBE0": -1.5, "HISS": -1.61, "HSE06, relaxed": -1.08}}, "−2": {"away_Å": 3.8, "over_this_start,_with_that_move_but_no_barrier_eV": {"r²SCAN": -0.75, "HSE06": -1.2, "DD-PBE0": -2.04, "HISS": -2.25, "HSE06, relaxed": -1.24}}}, "search": "12 relaxations at neighbouring places, 7 NEBs and 8 saddles, some of which may be the same", "hops": [{"hop": "O₂ moves to another place", "its_move_Å": 4.33, "saddles_on_the_way": 1, "film's_change": {"furthest_move": "O by 4.91 Å", "move_over_0.5_Å": "4 O and 2 Zn", "bonds_broken": "3 Zn–O", "bonds_made": "3 Zn–O"}, "saddle": {"its_unstable_mode_moves_most": "O", "bonds": ["O–O at 1.225 Å"], "its_anions": [{"atom": "O", "its_metals_(and_how_many_O_each_has)": "Zn at 2.34 Å (4 O)", "Bader_charge_e": -0.09, "spin": 0.85}, {"atom": "O", "its_metals_(and_how_many_O_each_has)": "Zn at 2.47 Å (4 O)", "Bader_charge_e": -0.13, "spin": 0.83}], "moving_O's_metals": "Zn at 2.47 Å (4 O)", "atoms_within_3.5_Å_of_the_moving_O_xyz": "O 0.00 0.00 0.00; O 0.56 -0.18 -1.07; O 0.26 -2.28 0.69; Zn 1.54 -1.11 1.57; O 0.68 2.33 -0.79; O -2.11 1.45 0.30; Ga -0.60 2.52 0.47; O 2.65 0.00 0.10; O -1.25 -1.11 -2.16; Zn 0.06 -2.46 -1.24; Ga 2.36 1.60 -0.76; Zn -2.52 0.36 1.91; In -2.33 0.60 -2.09; O -0.13 2.65 2.24; Ga -1.21 -2.80 1.70", "imaginary_wavenumber_cm⁻¹": 58}, "end": {"it_is": "a triplet O₂ molecule", "bonds": ["O–O at 1.214 Å"], "its_anions": [{"atom": "O", "its_metals_(and_how_many_O_each_has)": "none", "Bader_charge_e": -0.11, "spin": 0.85}, {"atom": "O", "its_metals_(and_how_many_O_each_has)": "Zn at 2.49 Å (4 O)", "Bader_charge_e": -0.04, "spin": 0.92}]}, "end_over_the_start_eV": {"r²SCAN": 0.27, "HSE06": 0.24, "DD-PBE0": 0.22, "HISS": 0.1, "HSE06, relaxed": 0.24}, "barrier_eV": {"r²SCAN": 1.38, "HSE06": 1.51, "DD-PBE0": 1.52, "HISS": 1.57, "HSE06, relaxed": 1.49}, "barrier's_range_across_methods": {"eV": 0.19, "percent_of_their_mean": 13}, "zero-point_change_eV": 0.01, "rates": {"100 °C": {"prefactor_THz": 2.3, "log10_of_the_rate_per_second": {"r²SCAN": -6.2, "HSE06": -8.0, "DD-PBE0": -8.1, "HISS": -8.8, "HSE06, relaxed": -7.8}, "range_in_decades": 2.6}, "250 °C": {"prefactor_THz": 2.4, "log10_of_the_rate_per_second": {"r²SCAN": -0.9, "HSE06": -2.1, "DD-PBE0": -2.2, "HISS": -2.7, "HSE06, relaxed": -2.0}, "range_in_decades": 1.8}, "400 °C": {"prefactor_THz": 2.4, "log10_of_the_rate_per_second": {"r²SCAN": 2.1, "HSE06": 1.1, "DD-PBE0": 1.0, "HISS": 0.6, "HSE06, relaxed": 1.2}, "range_in_decades": 1.4}}}], "barriers_of_the_other_hops_that_were_found,_in_r²SCAN_at_the_lower_cutoff_eV": [2.09], "notes": ["In r²SCAN, HSE06, DD-PBE0, HISS and relaxed HSE06, another charge's lowest form lies under the top of every hop that was found, so it may sooner change its charge in a film that has free electrons. Doing so in place may take more."]}], "note_on_the_runs": "A run of rough relaxations has up to four, with the time of all and the steps of the longest.", "run_times": ["rough r²SCAN relaxations of a search, in our DFT code, 3 runs (170 atoms): 1,745 to 1,972 s each on 8 vCPUs (Intel Xeon).", "rough r²SCAN bands, with their saddles and descents, in our DFT code, 7 runs (170 atoms): 397 to 7,321 s each on 8 vCPUs (AMD EPYC, Intel Xeon).", "r²SCAN saddle search and single point, in our DFT code (170 atoms): 451 s on 16 vCPUs (AMD EPYC).", "single points in HSE06, DD-PBE0, HISS, with the search for lower states, in our DFT code, 2 runs (170 atoms): 157 to 223 s each on one H100.", "HSE06 saddle search and single point, in our DFT code (170 atoms): 125 s on one H100.", "r²SCAN relaxation and single point, in our DFT code (170 atoms): 515 s on 16 vCPUs (AMD EPYC).", "HSE06 relaxation and single point, in our DFT code (170 atoms): 102 s on one H100.", "the whole cell's rough r²SCAN force constants, by finite differences, in our DFT code, 2 runs (170 atoms): 353 to 375 s each on one H100."]}